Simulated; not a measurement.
{"formula": "Na2Cd2PoO6", "space_group": "C2/m", "property": "Bader charges", "method": {"name": "r²SCAN, with Bader's analysis of the density", "program": "our DFT code", "known_error": "In our tests on over 100 crystals, our DFT code's and VASP's mean charges of an element differed by 0.01 e in the median, and by about 0.3 e at most, in perchlorates, where our DFT code's match a calculation with all the electrons."}, "notes": ["A Bader charge is not an oxidation state: in a salt it's usually smaller, and in an alloy it also counts how the atoms share the space.", "Our own script averages the atoms' charges, and gives any maximum of the density on a bond between two like atoms of a non-metal or metalloid to those atoms.", "The values leave out spin–orbit coupling.", "The remaining notes are on the crystal's structure and ground state.", "Nearly all the compounds of Po from which the hull is built are copies of like elements' compounds, so a missing competing phase is likelier than usual.", "The gap of an oxide of Zn, Cd, In or tetravalent Sn in r²SCAN is often half the real one."], "structure": {"cell": {"a": 5.864, "b": 9.744, "c": 5.848, "beta": 110.48}, "sites": [["Na", "4g", 0, 0.1765, 0], ["Cd", "4h", 0, 0.3383, 0.5], ["Po", "2c", 0, 0, 0.5], ["O", "4i", 0.2179, 0, 0.2907], ["O", "8j", 0.2151, 0.1543, 0.7118]], "relaxed_in": "r²SCAN", "starting_structure": "a guess, made by putting other elements into another crystal's structure, with its cell estimated from like compounds, by learned potentials and a fit to DFT's volumes"}, "values": {"mean_charges_e": {"Na": 0.88, "Cd": 1.27, "Po": 2.91, "O": -1.2}, "mean_basin_volumes_Å3": {"Na": 8.6, "Cd": 14.9, "Po": 11.9, "O": 16.1}}, "ground_state": {"method": "r²SCAN", "program": "our DFT code", "energy_above_hull_meV_per_atom": 12, "magnetic_order": "none"}, "run_times": {"this_property": ["Our DFT code, r²SCAN single point with Bader charges (11 atoms, 256 k-points): 40 s on 4 vCPUs (Intel Xeon)."]}}